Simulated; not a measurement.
{"formula": "V12Pt3As", "space_group": "Pmmm", "property": "a calculation that gave no result", "of": {"calculation": "magnetocrystalline anisotropy", "settings": {"functional": "r2SCAN", "self-consistent": false}}, "method": {"name": "magnetocrystalline anisotropy, for the crystal as relaxed in r²SCAN", "program": "dft"}, "caution": "The crystal's structure or ground state is in some doubt; see the notes after the results.", "structure": {"cell": {"a": 4.767, "b": 4.774, "c": 9.531}, "sites": [["V", "2i", 0.2511, 0, 0], ["V", "2j", 0.2508, 0, 0.5], ["V", "2r", 0, 0.5, 0.1219], ["V", "2r", 0, 0.5, 0.3721], ["V", "4v", 0.5, 0.249, 0.2554], ["Pt", "1f", 0.5, 0.5, 0], ["Pt", "2q", 0, 0, 0.2472], ["As", "1h", 0.5, 0.5, 0.5]], "relaxed_in": "r²SCAN", "starting_structure": "a guess, made by putting other elements into another crystal's structure, and relaxing or resizing it with learned potentials"}, "ground_state": {"method": "r²SCAN", "program": "dft", "energy_above_hull_meV_per_atom": 18, "magnetic_order": "antiferromagnetic", "kind_of_order_is_decided_in_this_method": false}, "notes_on_the_results": {"notes": ["The anisotropy is not settled, since the spins' response to spin–orbit coupling comes out unstable. An unstable response may be the method's fault, or the calculated collinear order may be no minimum.", "The remaining notes are on the crystal's structure and ground state.", "The magnetic order is undecided, since the lowest states are too close to rank with confidence. DFT often gives a metal weak moments that the real one lacks, so this one's may not be real.", "The moments vanish in a run with spin–orbit coupling, so the magnetic order that is given may exist only without it."]}, "run_times": {"this_calculation": ["r²SCAN single point with force-theorem magnetic anisotropy, stopped by an error, 3 runs (16 atoms, 160 k-points, spin-polarised): 3.3 to 5.2 min each on 16 vCPUs (AMD EPYC), summing to 12 min."]}}